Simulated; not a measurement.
{"formula": "Ga2(SeO3)3", "space_group": "P6_3/m", "property": "effective masses", "method": {"name": "r²SCAN without spin–orbit coupling or phonons, as the bare bands' conductivity masses, averaged over each edge's carriers at 300 K", "program": "The DFT code and BoltzTraP2 26.3.1", "known_error": "We have no test on bands as narrow as its holes', whose masses depend strongly on the functional, and whose real carriers often hop as small polarons, while in our tests the electrons' masses of 12 semiconductors were 8% off HSE06's."}, "notes": ["A carrier's mass is the harmonic mean over directions.", "The distance to the next band is the least at one k-point, among the states within 0.1 eV of the edge.", "Coordinates of k are in the reciprocal axes of the conventional cell.", "The remaining notes are on the crystal's structure and ground state.", "The gap in r²SCAN is typically 20 to 30% too narrow, by our tests."], "structure": {"cell": {"a": 8.782, "c": 7.409}, "sites": [["Ga", "4f", "1/3", "2/3", 0.0577], ["Se", "6h", 0.513, 0.0477, 0.25], ["O", "6h", 0.1598, 0.6569, 0.25], ["O", "12i", 0.141, 0.4824, 0.576]], "relaxed_in": "r²SCAN", "starting_structure": "a guess, made by putting other elements into another crystal's structure, and relaxing or resizing it with learned potentials"}, "values": {"electron_mass_mₑ": 0.63, "electron_masses_by_direction_mₑ": {"in the ab plane": 0.72, "along c": 0.5}, "electron_density_of_states_mass_mₑ": 0.62, "effective_density_of_conduction_states_at_300_K_per_cm3": 1.2e+19, "conduction_bottom_at": "Γ", "distance_to_the_next_conduction_band_eV": 0.36, "hole_mass_mₑ": 12, "hole_masses_by_direction_mₑ": {"in the ab plane": 20, "along c": 6.8}, "hole_density_of_states_mass_mₑ": 23, "effective_density_of_valence_states_at_300_K_per_cm3": 2.8e+21, "valence_top_at": "near k = (0, 0, 0.36)", "distance_to_the_next_valence_band_eV": 0.0}, "ground_state": {"method": "r²SCAN", "program": "dft", "energy_above_hull_meV_per_atom": 0, "magnetic_order": "none"}, "notes_on_the_results": {"notes": ["Two bands meet at the valence top."]}, "run_times": {"this_property": ["r²SCAN single point with band energies, 5 runs (28 atoms, 3×3×3 k-mesh): from 10 s (bands at 20 k-points) to 49 s (bands at 320 k-points) on 16 vCPUs (AMD EPYC), summing to 2.6 min.", "r²SCAN single point with band energies (28 atoms, 3×3×3 k-mesh, bands at 1 k-point): 13 s on 4 vCPUs (AMD EPYC).", "BoltzTraP2, band interpolation and Boltzmann transport (28 atoms, 11 bands, 248 irreducible k-points): 4 s on 4 vCPUs (Intel Xeon).", "Together these used 44 vCPU-minutes."]}}